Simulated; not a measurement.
{"title": "Ordered monolayers of R–COOH (R = undec-10-enyl) on bare monoclinic HfO₂(-111)", "method": "Plane-wave PAW DFT in VASP 6.6.1, at 0 K with no vibrations. rev-vdW-DF2 relaxed the structures, and r²SCAN+rVV10, optB88-vdW and BEEF-vdW are single points on those. The three vdW-DFs use VASP's recommended PAW datasets at 500 eV, and r²SCAN+rVV10 harder ones at 600 eV. The single points have real-space projectors, a dipole correction and on a metal a finer mesh of k-points than the relaxations. Smearing is Gaussian, of 0.15 eV on a metal and otherwise 0.03, and energies are extrapolated to none. At each density, rigid molecules with extended chains were packed from random starts, the learned potential PET-MAD-S with D3 relaxed and varied the best of those, and DFT relaxed the lowest few. The free molecule is the lowest of up to four conformers, with its chain extended. A second search on the potential began from the lowest arrangements of the heads and their protons that it had found with ethyl tails.", "known_errors": "This kind of calculation missed our marks against measured monolayers, each of which was compared at its measured density, or else at the one with the lowest energy per molecule. For 33 layers the change of work function was off by 0.5 to 0.6 eV (69 to 87%, by the functional), mostly too negative, which is about as poor as guessing one value. Only 8 of those were measured from a clean face, and there rev-vdW-DF2 was off by 0.4 eV (56%). The tilts of 22 were off by 23° (109%), mostly too large. The thicknesses of 13 were off by 18%, and the densities of 18 by 19%, both mostly too small. The energies are unchecked. A second, harder search of 55 random layers found a packing over 0.1 eV lower for 3 of them, by up to 0.3 eV (16%). It moved their changes of work function, which depend strongly on the packing, by about 0.14 eV (12%) on average, and by up to 1.6 eV. Finer k-points moved 16 layers' energies by at most 0.02 eV (0.3% on average). The layer is a perfect crystal with at most three molecules in its cell, on a flat face. So small a cell can space the heads unevenly, which overstates a layer's crowding. A real layer has disordered chains, domains and pinholes, and may rebuild the face, as thiolates do on Cu, Ag and Au by binding adatoms. The search started from the stated form of the head, with acidic protons free to move, so another form may be lower. No barrier to forming the layer, or to its falling apart, was calculated. The energies leave out the entropy that a gas loses on binding, and any solvent, so they don't by themselves say which density forms. ", "face": {"name": "bare monoclinic HfO₂(-111)", "made": "The slab was cut from the bulk crystal, with 3 trilayers, of which the lowest is held. Its back is bare and relaxed. It keeps the lattice constants of r²SCAN+rVV10, and was relaxed again in each layer's own cell."}, "molecule": {"formula": "C₁₂H₂₂O₂", "smiles": "OC(=O)CCCCCCCCCC=C", "R": "undec-10-enyl"}, "equation": "R–COOH → RCOO* + H*", "notation": "* marks what is on the face, and a negative energy is downhill from the clean face and the gas. The H* is on one of the face's anions. A tilt is from the face's normal, and the thickness runs from the clean face's highest atom to each molecule's highest, both other than H, and is averaged over the cell's molecules. The change of work function is that of the vacuum level over the face, against that under the slab. It leaves out band bending.", "layers": [{"molecules_per_nm²": 4.58, "area_per_molecule_Å²": 21.8, "molecules_in_the_cell": 2, "k_points": "3×3", "energy_of_the_equation_per_molecule_eV": {"rev-vdW-DF2": -2.8, "r²SCAN+rVV10": -3.07, "optB88-vdW": -3.29, "BEEF-vdW": -2.09}, "energy_per_area_in_rev-vdW-DF2_eV_per_nm²": -12.8, "change_of_work_function_eV": {"rev-vdW-DF2": -1.23, "r²SCAN+rVV10": -1.21, "optB88-vdW": -1.23, "BEEF-vdW": -1.12}, "tilt_of_each_tail_degrees": [43, 43], "thickness_Å": 12.3, "gauche_bonds_within_the_cell's_tails": 0, "each_molecule's_bonds_to_the_face_Å": ["O–Hf 2.14, O–Hf 2.19", "O–Hf 2.22"], "packings_relaxed_with_the_potential": 476, "DFT's_other_packings_above_it_eV_per_molecule": [0.14, 0.19]}, {"molecules_per_nm²": 2.29, "area_per_molecule_Å²": 43.7, "molecules_in_the_cell": 1, "k_points": "3×3", "energy_of_the_equation_per_molecule_eV": {"rev-vdW-DF2": -3.26, "r²SCAN+rVV10": -3.6, "optB88-vdW": -3.72, "BEEF-vdW": -2.73}, "energy_per_area_in_rev-vdW-DF2_eV_per_nm²": -7.5, "change_of_work_function_eV": {"rev-vdW-DF2": -1.35, "r²SCAN+rVV10": -1.35, "optB88-vdW": -1.35, "BEEF-vdW": -1.27}, "tilt_of_each_tail_degrees": [68], "thickness_Å": 6.8, "gauche_bonds_within_the_cell's_tails": 0, "each_molecule's_bonds_to_the_face_Å": ["O–Hf 2.16, O–Hf 2.24"], "packings_relaxed_with_the_potential": 240, "DFT's_other_packings_above_it_eV_per_molecule": [0.04, 0.11]}], "between_the_densities": {"molecules_per_nm²_with_the_lowest_energy_per_molecule": {"rev-vdW-DF2": 2.29, "r²SCAN+rVV10": 2.29, "optB88-vdW": 2.29, "BEEF-vdW": 2.29}, "one_density_is_within_0.05_eV_of_the_lowest_in_every_method": true, "energy_of_each_added_molecule_eV": {"from 2.29 to 4.58 per nm²": {"rev-vdW-DF2": -2.3, "r²SCAN+rVV10": -2.5, "optB88-vdW": -2.9, "BEEF-vdW": -1.5}}, "note": "An added molecule's energy is a small difference between two layers, which magnifies their errors several times."}, "structure_of_one_layer": {"molecules_per_nm²": 4.58, "cell_Å": [[6.265, 3.678, 0.0], [-5.605, 3.678, 0.0], [0.0, 0.0, 42.0]], "atoms_Å": ["O -3.95 3.17 1.00 held", "O 4.99 4.09 1.45 held", "O -1.22 4.18 1.55 held", "Hf -2.43 2.31 1.90 held", "O 2.56 4.31 1.95 held", "Hf 3.79 2.56 2.16 held", "Hf 0.65 3.77 2.45 held", "O 1.77 1.99 2.14 held", "Hf -5.03 3.99 2.42 held", "O 0.22 5.78 2.94 held", "O -0.57 2.21 3.15 held", "O -3.36 3.06 3.49 held", "O 3.74 2.91 4.13", "O 1.03 3.86 4.50", "O 0.23 0.27 4.74", "Hf -0.12 5.71 5.06", "O -1.39 4.10 5.20", "Hf -0.28 2.26 5.29", "Hf -3.33 3.50 5.48", "O -2.21 1.68 5.58", "Hf 2.79 3.78 5.75", "O 1.78 1.83 6.01", "O 1.64 5.60 6.27", "O 4.46 2.85 6.63", "O -0.23 2.70 7.33", "O -2.98 3.63 7.66", "O 2.42 3.67 7.86", "Hf 1.46 1.72 8.12", "O -5.42 3.81 8.26", "Hf 1.97 5.68 8.42", "Hf 4.51 3.30 8.65", "O 0.02 5.08 8.70", "Hf -1.25 3.47 8.96", "O -2.28 1.59 9.07", "O -2.43 5.37 9.43", "O 0.49 2.51 9.78", "O -0.37 6.90 10.71", "C 0.72 6.47 11.19", "O 1.76 6.17 10.49", "C 0.84 6.27 12.67", "C 1.61 4.99 13.01", "C 1.72 4.76 14.52", "C 2.49 3.49 14.87", "C 2.61 3.28 16.38", "C 3.34 2.00 16.77", "C 3.50 1.84 18.28", "C 4.22 0.56 18.69", "C 4.43 0.45 20.21", "C 5.25 -0.74 20.62", "C 5.07 -1.47 21.72", "H -0.17 6.27 13.10", "H 1.36 7.16 13.08", "H 2.62 5.04 12.56", "H 1.11 4.13 12.53", "H 2.21 5.63 14.99", "H 0.71 4.72 14.96", "H 2.00 2.62 14.40", "H 3.50 3.54 14.42", "H 1.60 3.27 16.83", "H 3.12 4.15 16.83", "H 4.35 2.00 16.30", "H 2.81 1.13 16.35", "H 2.50 1.86 18.76", "H 4.04 2.71 18.69", "H 5.21 0.53 18.19", "H 3.67 -0.32 18.32", "H 3.45 0.44 20.73", "H 4.93 1.37 20.55", "H 6.10 -0.98 19.96", "H 4.26 -1.27 22.43", "H 5.74 -2.30 21.97", "O 2.72 1.36 11.85", "C 3.52 0.40 12.08", "O 4.18 -0.22 11.17", "C 3.72 -0.00 13.54", "C 4.51 -1.27 13.84", "C 4.63 -1.50 15.35", "C 5.39 -2.76 15.76", "C 5.52 -2.92 17.28", "C 6.25 -4.20 17.71", "C 6.40 -4.36 19.22", "C 7.12 -5.65 19.62", "C 7.24 -5.84 21.14", "C 8.06 -7.04 21.52", "C 7.77 -7.91 22.48", "H 2.71 -0.06 14.00", "H 4.19 0.87 14.02", "H 5.52 -1.20 13.39", "H 4.03 -2.14 13.35", "H 5.12 -0.62 15.81", "H 3.61 -1.53 15.79", "H 4.88 -3.65 15.34", "H 6.40 -2.75 15.31", "H 4.51 -2.91 17.74", "H 6.04 -2.04 17.70", "H 7.25 -4.22 17.24", "H 5.71 -5.08 17.30", "H 5.40 -4.32 19.69", "H 6.95 -3.49 19.63", "H 8.13 -5.66 19.18", "H 6.59 -6.52 19.19", "H 6.24 -5.90 21.61", "H 7.72 -4.93 21.56", "H 8.98 -7.17 20.94", "H 6.86 -7.81 23.08", "H 8.43 -8.75 22.71", "H -2.66 5.34 10.49", "H 0.48 2.27 10.73"]}, "run_times": ["rev-vdW-DF2 relaxation of a molecule in VASP, with the learned potential PET-MAD-S choosing the steps, 4 runs (36 atoms): 355 to 685 s each on 32 vCPUs (AMD EPYC, Intel Xeon).", "single points of a molecule in VASP, in rev-vdW-DF2, optB88-vdW, BEEF-vdW (36 atoms): 365 s on 32 vCPUs (AMD EPYC).", "single points of a molecule in VASP, in r²SCAN+rVV10 (36 atoms): 386 s on 32 vCPUs (AMD EPYC).", "search over packings with the learned potential PET-MAD-S and D3, 6 runs (58 to 108 atoms): 567 to 2,622 s each on 32 vCPUs (AMD EPYC).", "rev-vdW-DF2 relaxation in VASP, with the learned potential PET-MAD-S choosing the steps, 6 runs (72 to 108 atoms): 362 to 1,142 s each on 32 vCPUs (AMD EPYC).", "rev-vdW-DF2 relaxation in VASP, with the learned potential PET-MAD-S choosing the steps, 3 runs (36 atoms): 772 to 1,187 s each on 16 vCPUs (AMD EPYC, Intel Xeon).", "single points in VASP, in rev-vdW-DF2, optB88-vdW, BEEF-vdW, 2 runs (72 to 108 atoms): 447 to 757 s each on 32 vCPUs (AMD EPYC).", "single points in VASP, in r²SCAN+rVV10, 3 runs (36 to 108 atoms): 626 to 815 s each on 32 vCPUs (AMD EPYC).", "single points in VASP, in rev-vdW-DF2, with spin, 2 runs (72 to 108 atoms): 519 to 648 s each on 32 vCPUs (AMD EPYC).", "single points in VASP, in rev-vdW-DF2, optB88-vdW, BEEF-vdW (36 atoms): 1,134 s on 16 vCPUs (AMD EPYC).", "search over packings with the learned potential PET-MAD-S and D3, 6 runs (47 to 72 atoms): 266 to 391 s each on 16 vCPUs (AMD EPYC, Intel Xeon)."]}